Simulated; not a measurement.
{"material": "Pmc2₁ ScAlN₂(100) [wurtzite (11-20)] on P6₃mc InN(10-10)", "family": "junctions of semiconductors and insulators", "design": {"substrate": "InN", "film": "ScAlN2", "fit": 1}, "method": "One abrupt interface between two stoichiometric slabs in vacuum, at 0 K, with the film strained to the substrate. Indices are on the axes of each space group's standard setting. Each crystal was relaxed beforehand in r²SCAN+rVV10 in VASP. The learned potential PET-MAD ranked its faces and endings, and with D3 chose the arrangement, and but for magnetic metals and some other magnets set the film's thinning and inner displacements and each slab's far face, which DFT holds as they are. r²SCAN+rVV10 in our DFT code (PAW, 480 eV, dipole correction) relaxed up to 6 Å on each side of the interface, and the same atoms of each slab alone, for up to three pairs of endings. The values are those of the pair with the highest work of separation less the cost of its two cuts, which is the potential's less what the bare slabs gain in DFT. Band edges are those of the unstrained bulk crystals in HSE06, plus any spin–orbit shift from r²SCAN in VASP, lined up by the atoms' potentials in each slab's middle, and followed to the interface along any field there.", "check_against_measurements": {"summary": "The valence offsets were compared with published measurements on 103 pairs, whatever face was measured, and the conduction offsets on 40, many of them derived from measured gaps. They were 0.91 and 0.93 eV off (root mean square). Half of the valence offsets were within 0.38 eV, but 19 missed by over 1 eV, and the worst by 3.9 eV. Sorted afterwards, those with a face that is said to be made neutral by a partly filled plane, or with a warning of a field, did no better than predicting no change, and those with a gap of over 6 eV were about 1.2 eV off. The work and the dipole are unchecked. About a fifth of the library was added after this comparison: most of its magnets, ordered alloys and semimetals, every crystal of over 24 atoms, and those with Pr, Nd or a noble gas.", "properties": {"valence offset": {"bar": "missed, with a mean error in a change of 0.92 eV, against a bar of 0.35 and 1.76 for predicting no change", "least_change_taken_as_resolved": "0.95 eV"}, "conduction offset": {"bar": "missed, with a mean error in a change of 0.70 eV, against a bar of 0.35 and 1.42 for predicting no change", "least_change_taken_as_resolved": "0.95 eV"}}}, "warnings": ["Under this face, ScAlN₂'s ordered cell has planes with unlike shares of Sc and Al, where a random alloy's are alike. So its bare levels and the values belong to this ordering and ending, and needn't be the alloy's.", "ScAlN₂ is a small ordered cell, which stands for a crystal whose mixed atoms are usually disordered. Its gap and band edges may differ from a random one's by a few tenths of an eV.", "Nothing tests how far the two crystals would react in time, or whether this interface could be grown. Other faces, endings or oxygen contents can give very different values."], "caution": "Some of these results are doubtful; see the notes after them.", "substrate": {"formula": "InN", "space_group": "P6_3mc", "lattice_lengths_A": [3.54, 3.54, 5.723], "face": "(10-10)", "cells_in_the_ending": 1, "outer_planes_before_relaxing": "InN, InN at 1.0 Å", "on_the_relaxed_bare_face": "each element's outermost atom lies at a depth of 0.0 Å for N and 0.3 Å for In", "hse06_gap_eV": 0.68, "r2scan_rvv10_gap_without_spin_orbit_coupling_eV": 0.04, "spin_orbit_coupling_included": true, "bare_ionisation_energy_eV": 5.9, "bare_electron_affinity_eV": 5.21}, "film": {"formula": "ScAlN2", "space_group": "Pmc2_1", "lattice_lengths_A": [3.322, 5.916, 4.934], "face": "(100)", "cells_in_the_ending": 1, "outer_planes_before_relaxing": "Al₂N₂, Sc₂N₂ at 1.7 Å", "on_the_relaxed_bare_face": "each element's outermost atom lies at a depth of 0.0 Å for N, 0.3 Å for Al and 1.7 Å for Sc", "note": "The lattice lengths are the unstrained crystal's, and the bare levels the strained film's.", "hse06_gap_eV": 4.21, "r2scan_rvv10_gap_without_spin_orbit_coupling_eV": 3.37, "spin_orbit_coupling_included": false, "bare_ionisation_energy_eV": 6.84, "bare_electron_affinity_eV": 2.63}, "fit": "3 cells of ScAlN₂(100) on 4 of InN(10-10), with [010] along [0001], in 81.0 Å² and 272 atoms; the film is strained by −3.2% and −4.3% in the plane and +4.3% along its normal", "values": {"valence_offset_eV": -0.56, "conduction_offset_eV": 2.96, "work_of_separation_J_per_m2": 2.06, "shortest_distance_across_A": 1.94, "interface_dipole_eV": 0.38, "alignment": "straddling (type I), with the lower conduction edge in InN and the higher valence edge in InN"}, "standard_errors": {}, "definitions": {"valence_offset_eV": "The film's valence edge less the substrate's.", "conduction_offset_eV": "The film's conduction edge less the substrate's.", "work_of_separation_J_per_m2": "The energy to part the interface into two relaxed slabs, with the film still strained.", "shortest_distance_across_A": "The shortest distance between an atom of the substrate and one of the film.", "interface_dipole_eV": "How far joining raises the film's levels against the substrate's, from where a common vacuum level puts them."}, "search": ["the learned potential PET-MAD, with D3's dispersion, relaxed 32 placings of 2 pairs of endings, and has a work of separation of 2.03 J/m² for this one", "InN ends, before relaxing and in one cell of its face, in InN, InN at 1.0 Å", "ScAlN₂ ends, before relaxing and in one cell of its face, in Al₂N₂, Sc₂N₂ at 1.7 Å", "ScAlN₂'s indices are on its ordered cell's axes, and its (100) is the (11-20) face of its parent wurtzite"], "other_endings": ["in the same DFT with ScAlN₂ ending in Sc₂N₂, Al₂N₂ at 1.7 Å, which ranks 0.44 J/m² behind: valence offset +0.56 eV, conduction offset +4.08 eV, dipole −1.33 eV and work of separation 1.62 J/m², with a bare ionisation energy of 4.01 eV for ScAlN₂ and Sc–N nearest across (its joined cell's furthest atom, of In, moved 0.78 Å; less sure, for charge in r²SCAN's own bands)"], "bonding": "shortest distance across 1.94 Å (Al–N, the film's atom first); contacts within 1.17 times their covalent radii and 0.7 Å of both atoms' shortest: Al–N 4.9 per nm² at 1.94–1.98 Å, N–In 4.9 per nm² at 2.07–2.19 Å, Al–In 2.5 per nm² at 2.63–2.64 Å", "structure": {"cell_A": [[0.0, 5.723, 0.0], [-14.162, 0.0, 0.0], [0.0, 0.0, 57.6]], "symbols": "In N In N In N In N In N In N In N In N In N In N In N In N In N In N In N In N In N In N In N In N In N In N In N In N In N In N In N In N In N In N In N In N In N In N In N In N In N In N In N In N In N In N In N In N In N In N In N In N In N In N In N In N In N In N In N In N In N In N In N In N In N In N In N In N Sc Sc N N Al Al N N Sc Sc N N Al Al N N Sc Sc N N Al Al N N Sc Sc N N Al Al N N Sc Sc N N Al Al N N Sc Sc N N Al Al N N Sc Sc N N Al Al N N Sc Sc N N Al Al N N Sc Sc N N Al Al N N Sc Sc N N Al Al N N Sc Sc N N Al Al N N Sc Sc N N Al Al N N Sc Sc N N Al Al N N Sc Sc N N Al Al N N Sc Sc N N Al Al N N Sc Sc N N Al Al N N Sc Sc N N Al Al N N Sc Sc N N Al Al N N", "substrate_atoms": 128, "positions_from_the_learned_potential_A": [[-8.85, 5.55, 7.39], [-8.85, 3.54, 7.1], [-10.62, 2.88, 8.03], [-10.62, 0.72, 8.11], [-7.08, 5.71, 10.21], [-7.08, 3.56, 10.15], [-8.85, 2.89, 11.16], [-8.85, 0.71, 11.17], [-8.85, 0.01, 13.22], [-8.85, 3.57, 13.22], [-10.62, 2.87, 14.24], [-10.62, 0.7, 14.24], [-7.08, 0.01, 16.28], [-7.08, 3.57, 16.28], [-8.85, 2.87, 17.31], [-8.85, 0.7, 17.31], [-8.85, 0.01, 19.35], [-8.85, 3.57, 19.35], [-10.62, 2.87, 20.37], [-10.62, 0.7, 20.37], [-7.08, 0.01, 22.42], [-7.08, 3.57, 22.42], [-8.85, 2.87, 23.44], [-8.85, 0.7, 23.44], [-8.83, 5.7, 25.51], [-8.79, 3.54, 25.45], [-10.59, 2.88, 26.37], [-10.61, 0.72, 26.52], [-7.08, 5.41, 28.74], [-7.08, 3.23, 28.57], [-8.94, 2.47, 29.41], [-8.94, 0.28, 29.78], [-5.31, 5.55, 7.39], [-5.31, 3.54, 7.1], [-7.08, 2.88, 8.03], [-7.08, 0.72, 8.11], [-3.54, 5.71, 10.21], [-3.54, 3.56, 10.15], [-5.31, 2.89, 11.16], [-5.31, 0.71, 11.17], [-5.31, 0.01, 13.22], [-5.31, 3.57, 13.22], [-7.08, 2.87, 14.24], [-7.08, 0.7, 14.24], [-3.54, 0.01, 16.28], [-3.54, 3.57, 16.28], [-5.31, 2.87, 17.31], [-5.31, 0.7, 17.31], [-5.31, 0.01, 19.35], [-5.31, 3.57, 19.35], [-7.08, 2.87, 20.37], [-7.08, 0.7, 20.37], [-3.54, 0.01, 22.42], [-3.54, 3.57, 22.42], [-5.31, 2.87, 23.44], [-5.31, 0.7, 23.44], [-5.33, 5.71, 25.51], [-5.37, 3.54, 25.46], [-7.08, 2.74, 26.49], [-7.08, 0.56, 26.66], [-3.49, 0.08, 28.58], [-3.67, 3.64, 28.34], [-5.21, 2.49, 29.39], [-5.23, 0.3, 29.78], [-1.77, 5.55, 7.39], [-1.77, 3.54, 7.1], [-3.54, 2.88, 8.03], [-3.54, 0.72, 8.11], [-0.0, 5.71, 10.21], [-0.0, 3.56, 10.15], [-1.77, 2.89, 11.16], [-1.77, 0.71, 11.17], [-1.77, 0.01, 13.22], [-1.77, 3.57, 13.22], [-3.54, 2.87, 14.24], [-3.54, 0.7, 14.24], [-0.0, 0.01, 16.28], [-0.0, 3.57, 16.28], [-1.77, 2.87, 17.31], [-1.77, 0.7, 17.31], [-1.77, 0.01, 19.35], [-1.77, 3.57, 19.35], [-3.54, 2.87, 20.37], [-3.54, 0.7, 20.37], [-0.0, 0.01, 22.42], [-0.0, 3.57, 22.42], [-1.77, 2.87, 23.44], [-1.77, 0.7, 23.44], [-1.74, 0.1, 25.52], [-1.79, 3.66, 25.44], [-3.56, 2.89, 26.37], [-3.55, 0.73, 26.51], [-0.0, 0.46, 28.81], [-14.16, 4.02, 28.35], [-1.8, 3.31, 29.2], [-1.91, 1.16, 29.71], [-12.39, 5.55, 7.39], [-12.39, 3.54, 7.1], [-0.0, 2.88, 8.03], [-0.0, 0.72, 8.11], [-10.62, 5.71, 10.21], [-10.62, 3.56, 10.15], [-12.39, 2.89, 11.16], [-12.39, 0.71, 11.17], [-12.39, 0.01, 13.22], [-12.39, 3.57, 13.22], [-14.16, 2.87, 14.24], [-14.16, 0.7, 14.24], [-10.62, 0.01, 16.28], [-10.62, 3.57, 16.28], [-12.39, 2.87, 17.31], [-12.39, 0.7, 17.31], [-12.39, 0.01, 19.35], [-12.39, 3.57, 19.35], [-14.16, 2.87, 20.37], [-14.16, 0.7, 20.37], [-10.62, 0.01, 22.42], [-10.62, 3.57, 22.42], [-12.39, 2.87, 23.44], [-12.39, 0.7, 23.44], [-12.42, 0.1, 25.52], [-12.37, 3.65, 25.44], [-14.16, 3.02, 26.4], [-0.0, 0.88, 26.61], [-10.67, 0.06, 28.58], [-10.47, 3.62, 28.35], [-12.36, 3.29, 29.18], [-12.25, 1.14, 29.71], [-11.84, 5.28, 50.5], [-9.48, 1.59, 50.5], [-9.33, 5.29, 50.4], [-11.69, 1.58, 50.4], [-9.63, 4.4, 48.76], [-7.27, 2.48, 48.76], [-11.54, 4.29, 48.78], [-9.18, 2.59, 48.78], [-11.89, 5.27, 47.02], [-9.53, 1.6, 47.02], [-9.36, 5.22, 47.01], [-11.72, 1.65, 47.01], [-9.66, 4.38, 45.29], [-7.3, 2.5, 45.29], [-11.54, 4.28, 45.29], [-9.18, 2.6, 45.29], [-11.91, 5.27, 43.56], [-9.54, 1.6, 43.56], [-9.37, 5.22, 43.56], [-11.73, 1.65, 43.56], [-9.66, 4.38, 41.83], [-7.3, 2.5, 41.83], [-11.54, 4.28, 41.83], [-9.18, 2.6, 41.83], [-11.91, 5.27, 40.1], [-9.54, 1.6, 40.1], [-9.37, 5.22, 40.1], [-11.73, 1.65, 40.1], [-9.66, 4.38, 38.37], [-7.3, 2.5, 38.37], [-11.54, 4.28, 38.37], [-9.18, 2.6, 38.37], [-11.91, 5.27, 36.64], [-9.54, 1.6, 36.64], [-9.37, 5.22, 36.63], [-11.73, 1.65, 36.64], [-9.67, 4.43, 34.89], [-7.32, 2.58, 34.98], [-11.54, 4.27, 34.85], [-9.22, 2.63, 34.88], [-11.76, 5.08, 32.98], [-9.59, 1.8, 33.05], [-9.4, 5.41, 33.18], [-11.75, 1.51, 33.2], [-8.89, 4.89, 31.37], [-7.06, 3.0, 31.88], [-12.29, 3.91, 31.26], [-8.94, 2.99, 31.43], [-2.4, 5.28, 50.5], [-0.04, 1.59, 50.5], [-14.05, 5.29, 50.4], [-2.25, 1.58, 50.4], [-0.19, 4.4, 48.76], [-11.99, 2.48, 48.76], [-2.1, 4.29, 48.78], [-13.9, 2.59, 48.78], [-2.45, 5.27, 47.02], [-0.09, 1.6, 47.02], [-14.08, 5.22, 47.01], [-2.28, 1.65, 47.01], [-0.22, 4.38, 45.29], [-12.02, 2.5, 45.29], [-2.1, 4.28, 45.29], [-13.9, 2.6, 45.29], [-2.46, 5.27, 43.56], [-0.1, 1.6, 43.56], [-14.09, 5.22, 43.56], [-2.28, 1.65, 43.56], [-0.22, 4.38, 41.83], [-12.02, 2.5, 41.83], [-2.1, 4.28, 41.83], [-13.9, 2.6, 41.83], [-2.46, 5.27, 40.1], [-0.1, 1.6, 40.1], [-14.09, 5.22, 40.1], [-2.28, 1.65, 40.1], [-0.22, 4.38, 38.37], [-12.02, 2.5, 38.37], [-2.1, 4.28, 38.37], [-13.9, 2.6, 38.37], [-2.46, 5.27, 36.64], [-0.1, 1.6, 36.64], [-14.09, 5.22, 36.63], [-2.28, 1.65, 36.64], [-0.24, 4.3, 34.96], [-11.99, 2.48, 34.9], [-2.14, 4.25, 34.86], [-13.87, 2.55, 34.96], [-2.53, 5.05, 32.99], [-0.08, 1.27, 33.45], [-14.01, 5.0, 33.29], [-2.33, 1.46, 33.21], [-14.14, 3.92, 31.8], [-12.36, 2.0, 31.48], [-1.84, 3.93, 31.3], [-14.16, 2.04, 31.66], [-7.12, 5.28, 50.5], [-4.76, 1.59, 50.5], [-4.61, 5.29, 50.4], [-6.97, 1.58, 50.4], [-4.91, 4.4, 48.76], [-2.55, 2.48, 48.76], [-6.82, 4.29, 48.78], [-4.46, 2.59, 48.78], [-7.17, 5.27, 47.02], [-4.81, 1.6, 47.02], [-4.64, 5.22, 47.01], [-7.0, 1.65, 47.01], [-4.94, 4.38, 45.29], [-2.58, 2.5, 45.29], [-6.82, 4.28, 45.29], [-4.46, 2.6, 45.29], [-7.18, 5.27, 43.56], [-4.82, 1.6, 43.56], [-4.65, 5.22, 43.56], [-7.0, 1.65, 43.56], [-4.94, 4.38, 41.83], [-2.58, 2.5, 41.83], [-6.82, 4.28, 41.83], [-4.46, 2.6, 41.83], [-7.18, 5.27, 40.1], [-4.82, 1.6, 40.1], [-4.65, 5.22, 40.1], [-7.0, 1.65, 40.1], [-4.94, 4.38, 38.37], [-2.58, 2.5, 38.37], [-6.82, 4.28, 38.37], [-4.46, 2.6, 38.37], [-7.18, 5.27, 36.64], [-4.82, 1.6, 36.64], [-4.65, 5.22, 36.63], [-7.0, 1.65, 36.64], [-4.91, 4.41, 34.89], [-2.59, 2.45, 34.9], [-6.8, 4.33, 34.94], [-4.46, 2.61, 34.87], [-7.16, 5.6, 33.41], [-4.69, 1.77, 33.03], [-4.68, 5.36, 33.16], [-6.94, 1.86, 33.33], [-5.27, 4.9, 31.37], [-1.81, 2.01, 31.48], [-7.07, 4.85, 31.59], [-5.17, 3.02, 31.4]], "relaxed_positions_A": [[-8.85, 5.55, 7.39], [-8.85, 3.54, 7.1], [-10.62, 2.88, 8.03], [-10.62, 0.72, 8.11], [-7.08, 5.71, 10.21], [-7.08, 3.56, 10.15], [-8.85, 2.89, 11.16], [-8.85, 0.71, 11.17], [-8.85, 0.01, 13.22], [-8.85, 3.57, 13.22], [-10.62, 2.87, 14.24], [-10.62, 0.7, 14.24], [-7.08, 0.01, 16.28], [-7.08, 3.57, 16.28], [-8.85, 2.87, 17.31], [-8.85, 0.7, 17.31], [-8.85, 0.01, 19.35], [-8.85, 3.57, 19.35], [-10.62, 2.87, 20.37], [-10.62, 0.7, 20.37], [-7.08, 0.01, 22.42], [-7.08, 3.57, 22.42], [-8.85, 2.87, 23.44], [-8.85, 0.7, 23.44], [-8.83, 5.7, 25.51], [-8.79, 3.54, 25.45], [-10.6, 2.88, 26.37], [-10.61, 0.72, 26.52], [-7.08, 5.42, 28.76], [-7.08, 3.24, 28.57], [-8.94, 2.49, 29.42], [-8.93, 0.29, 29.78], [-5.31, 5.55, 7.39], [-5.31, 3.54, 7.1], [-7.08, 2.88, 8.03], [-7.08, 0.72, 8.11], [-3.54, 5.71, 10.21], [-3.54, 3.56, 10.15], [-5.31, 2.89, 11.16], [-5.31, 0.71, 11.17], [-5.31, 0.01, 13.22], [-5.31, 3.57, 13.22], [-7.08, 2.87, 14.24], [-7.08, 0.7, 14.24], [-3.54, 0.01, 16.28], [-3.54, 3.57, 16.28], [-5.31, 2.87, 17.31], [-5.31, 0.7, 17.31], [-5.31, 0.01, 19.35], [-5.31, 3.57, 19.35], [-7.08, 2.87, 20.37], [-7.08, 0.7, 20.37], [-3.54, 0.01, 22.42], [-3.54, 3.57, 22.42], [-5.31, 2.87, 23.44], [-5.31, 0.7, 23.44], [-5.33, 5.7, 25.51], [-5.37, 3.54, 25.45], [-7.08, 2.75, 26.5], [-7.08, 0.56, 26.66], [-3.49, 0.08, 28.59], [-3.68, 3.64, 28.34], [-5.22, 2.5, 29.4], [-5.23, 0.3, 29.78], [-1.77, 5.55, 7.39], [-1.77, 3.54, 7.1], [-3.54, 2.88, 8.03], [-3.54, 0.72, 8.11], [-0.0, 5.71, 10.21], [-0.0, 3.56, 10.15], [-1.77, 2.89, 11.16], [-1.77, 0.71, 11.17], [-1.77, 0.01, 13.22], [-1.77, 3.57, 13.22], [-3.54, 2.87, 14.24], [-3.54, 0.7, 14.24], [0.0, 0.01, 16.28], [0.0, 3.57, 16.28], [-1.77, 2.87, 17.31], [-1.77, 0.7, 17.31], [-1.77, 0.01, 19.35], [-1.77, 3.57, 19.35], [-3.54, 2.87, 20.37], [-3.54, 0.7, 20.37], [0.0, 0.01, 22.42], [0.0, 3.57, 22.42], [-1.77, 2.87, 23.44], [-1.77, 0.7, 23.44], [-1.74, 0.1, 25.53], [-1.79, 3.66, 25.43], [-3.56, 2.89, 26.37], [-3.55, 0.73, 26.52], [0.0, 0.45, 28.82], [-14.16, 4.02, 28.35], [-1.8, 3.3, 29.2], [-1.91, 1.15, 29.71], [-12.39, 5.55, 7.39], [-12.39, 3.54, 7.1], [0.0, 2.88, 8.03], [-0.0, 0.72, 8.11], [-10.62, 5.71, 10.21], [-10.62, 3.56, 10.15], [-12.39, 2.89, 11.16], [-12.39, 0.71, 11.17], [-12.39, 0.01, 13.22], [-12.39, 3.57, 13.22], [-14.16, 2.87, 14.24], [-14.16, 0.7, 14.24], [-10.62, 0.01, 16.28], [-10.62, 3.57, 16.28], [-12.39, 2.87, 17.31], [-12.39, 0.7, 17.31], [-12.39, 0.01, 19.35], [-12.39, 3.57, 19.35], [-14.16, 2.87, 20.37], [-14.16, 0.7, 20.37], [-10.62, 0.01, 22.42], [-10.62, 3.57, 22.42], [-12.39, 2.87, 23.44], [-12.39, 0.7, 23.44], [-12.42, 0.09, 25.53], [-12.37, 3.65, 25.43], [-14.16, 3.03, 26.41], [0.0, 0.88, 26.61], [-10.67, 0.06, 28.59], [-10.47, 3.62, 28.35], [-12.36, 3.28, 29.18], [-12.26, 1.13, 29.71], [-11.84, 5.28, 50.51], [-9.48, 1.58, 50.51], [-9.33, 5.29, 50.41], [-11.69, 1.57, 50.41], [-9.63, 4.39, 48.76], [-7.27, 2.47, 48.76], [-11.54, 4.28, 48.79], [-9.18, 2.58, 48.79], [-11.89, 5.27, 47.03], [-9.53, 1.6, 47.03], [-9.36, 5.22, 47.02], [-11.72, 1.65, 47.02], [-9.66, 4.37, 45.3], [-7.3, 2.5, 45.3], [-11.54, 4.27, 45.3], [-9.18, 2.6, 45.3], [-11.91, 5.27, 43.57], [-9.54, 1.6, 43.57], [-9.37, 5.22, 43.57], [-11.72, 1.65, 43.57], [-9.66, 4.37, 41.84], [-7.3, 2.5, 41.84], [-11.54, 4.27, 41.84], [-9.18, 2.6, 41.84], [-11.91, 5.27, 40.11], [-9.54, 1.6, 40.11], [-9.37, 5.22, 40.11], [-11.72, 1.65, 40.11], [-9.66, 4.37, 38.37], [-7.3, 2.5, 38.38], [-11.54, 4.27, 38.37], [-9.18, 2.6, 38.38], [-11.91, 5.27, 36.64], [-9.54, 1.6, 36.64], [-9.37, 5.22, 36.64], [-11.72, 1.65, 36.64], [-9.68, 4.43, 34.9], [-7.32, 2.58, 34.99], [-11.54, 4.27, 34.85], [-9.22, 2.63, 34.89], [-11.77, 5.07, 32.98], [-9.59, 1.8, 33.05], [-9.39, 5.41, 33.19], [-11.75, 1.5, 33.2], [-8.88, 4.9, 31.37], [-7.06, 3.0, 31.88], [-12.29, 3.9, 31.26], [-8.94, 3.0, 31.44], [-2.4, 5.28, 50.51], [-0.04, 1.58, 50.51], [-14.05, 5.29, 50.41], [-2.25, 1.57, 50.41], [-0.19, 4.39, 48.76], [-11.99, 2.47, 48.76], [-2.1, 4.28, 48.79], [-13.9, 2.58, 48.79], [-2.45, 5.27, 47.03], [-0.09, 1.6, 47.03], [-14.08, 5.22, 47.02], [-2.28, 1.65, 47.02], [-0.22, 4.37, 45.3], [-12.02, 2.5, 45.3], [-2.1, 4.27, 45.3], [-13.9, 2.6, 45.3], [-2.46, 5.27, 43.57], [-0.1, 1.6, 43.57], [-14.09, 5.22, 43.57], [-2.28, 1.65, 43.57], [-0.22, 4.37, 41.84], [-12.02, 2.5, 41.84], [-2.1, 4.27, 41.84], [-13.9, 2.6, 41.84], [-2.46, 5.27, 40.11], [-0.1, 1.6, 40.11], [-14.09, 5.22, 40.11], [-2.28, 1.65, 40.11], [-0.22, 4.37, 38.37], [-12.02, 2.5, 38.38], [-2.1, 4.27, 38.37], [-13.9, 2.6, 38.38], [-2.46, 5.27, 36.64], [-0.1, 1.6, 36.64], [-14.09, 5.22, 36.64], [-2.28, 1.65, 36.64], [-0.24, 4.29, 34.96], [-12.0, 2.47, 34.91], [-2.14, 4.25, 34.87], [-13.87, 2.55, 34.96], [-2.52, 5.04, 32.99], [-0.08, 1.25, 33.46], [-14.01, 4.98, 33.29], [-2.32, 1.45, 33.22], [-14.14, 3.92, 31.79], [-12.36, 1.99, 31.48], [-1.84, 3.92, 31.29], [-14.16, 2.04, 31.67], [-7.12, 5.28, 50.51], [-4.76, 1.58, 50.51], [-4.61, 5.29, 50.41], [-6.97, 1.57, 50.41], [-4.91, 4.39, 48.76], [-2.55, 2.47, 48.76], [-6.82, 4.28, 48.79], [-4.46, 2.58, 48.79], [-7.17, 5.27, 47.03], [-4.81, 1.6, 47.03], [-4.64, 5.22, 47.02], [-7.0, 1.65, 47.02], [-4.94, 4.37, 45.3], [-2.58, 2.5, 45.3], [-6.82, 4.27, 45.3], [-4.46, 2.6, 45.3], [-7.18, 5.27, 43.57], [-4.82, 1.6, 43.57], [-4.65, 5.22, 43.57], [-7.0, 1.65, 43.57], [-4.94, 4.37, 41.84], [-2.58, 2.5, 41.84], [-6.82, 4.27, 41.84], [-4.46, 2.6, 41.84], [-7.18, 5.27, 40.11], [-4.82, 1.6, 40.11], [-4.65, 5.22, 40.11], [-7.0, 1.65, 40.11], [-4.94, 4.37, 38.37], [-2.58, 2.5, 38.38], [-6.82, 4.27, 38.37], [-4.46, 2.6, 38.38], [-7.18, 5.27, 36.64], [-4.82, 1.6, 36.64], [-4.65, 5.22, 36.64], [-7.0, 1.65, 36.64], [-4.92, 4.4, 34.89], [-2.6, 2.45, 34.92], [-6.8, 4.32, 34.95], [-4.45, 2.61, 34.88], [-7.16, 5.6, 33.42], [-4.7, 1.77, 33.04], [-4.67, 5.36, 33.17], [-6.94, 1.87, 33.32], [-5.27, 4.9, 31.37], [-1.8, 2.0, 31.48], [-7.07, 4.85, 31.6], [-5.17, 3.02, 31.4]], "largest_force_eV_per_A": 0.029}, "notes_on_the_results": {"warnings": ["r²SCAN all but closes InN's gap, so its edges are less sure.", "In the slab of ScAlN₂, the elements' potentials have shifted from the bulk's by amounts that differ by 0.34 eV, and their mean places its edges."]}, "run_times": ["structure search with the learned potential PET-MAD and D3 (272 atoms): 969 s on 16 vCPUs (AMD EPYC).", "r²SCAN+rVV10 potentials and edges of a bulk crystal in our DFT code, 2 runs (4 to 8 atoms): 4 s each on 16 vCPUs (AMD EPYC).", "HSE06 band edges of a bulk crystal in our DFT code, 2 runs (4 to 8 atoms): 5 to 6 s each on 16 vCPUs (AMD EPYC).", "r²SCAN+rVV10 relaxation of a slab in our DFT code, 5 runs (128 to 272 atoms): 144 to 1,270 s each on 16 vCPUs (AMD EPYC).", "r²SCAN+rVV10 single point of a slab in our DFT code, 5 runs (128 to 272 atoms): 67 to 457 s each on 16 vCPUs (AMD EPYC)."]}